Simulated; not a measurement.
{"reaction": "TiBr4 + SiHCl → Ti(SiHBrCl)Br3", "what": "Insertion in the gas: SiHCl inserts into the Ti–Br bond.", "about": "One reaction of two uncharged molecules in the gas. The first is a precursor for atomic layer or chemical vapour deposition, a fragment of one or the product of its earlier exchanges, and the other a co-reactant, etchant, by-product or radical that it may meet. Such reactions run where doses overlap, and are only analogues of those on a surface. The reaction was listed by rule, so the same pair may react faster in another way, and its molecules may never have been made. Each is taken as a monomer, though some, such as BH3 and many of Al's, dimerise. Formulas show which atoms are joined, and no multiple bonds.", "method": {"program": "PySCF 2.15.1, in Gaussian basis sets with density fitting. Elements beyond Kr have scalar-relativistic core potentials, and lighter ones no relativity.", "search": "The learned potential OrbMol-v2 searched each molecule's shapes, conformers and spins. It sought the path from random guesses with the bonds half made, and by drawing the free molecules together, and followed each saddle down on both sides. Isomers of one complex are taken to interconvert freely.", "structures": "The lowest few forms of each molecule and the lowest path's saddles were relaxed in ωB97X-D3(BJ), in def2-TZVP with def2-SVP on C and H. So were that path's intermediates, and the reactants' complex and the deepest one where the potential binds them by over 34 kJ/mol, in one whole spin. That functional also gave the harmonic vibrations (by finite differences), the dipoles, the Mayer bond orders and the Hirshfeld charges, whose free atoms are spherical, spin-restricted Hartree–Fock ones.", "energies": "Single points on those structures in def2-TZVPD, with no counterpoise correction. ωB97M-V is the main method, and each molecule has the spin that is lowest in it. Open shells are unrestricted, and so is a singlet saddle, pair's complex or molecule with a partly filled d shell, where ωB97X-D3(BJ) finds that lower. Those states were tested for stability only in that functional, from which the others start. The d⁰ molecules of Cr, Ru and Os were tested too, unless a doubt says otherwise, but are taken as open shells only where all four functionals prefer that by 8 kJ/mol or more, since exact exchange favours it. Other singlet molecules are restricted and untested. r²SCAN has no exact exchange, and usually puts barriers too low. Spin–orbit coupling is left out, but for the levels of free O, OH and halogen atoms, which are from separate first-order PBE0 runs in our DFT code.", "CCSD(T)": "On restricted Hartree–Fock orbitals with a frozen core, in def2-TZVPP, plus MP2's change on going to def2-QZVPP. It isn't extrapolated to a complete basis. Transition metals' outer s and p shells, and the d shells of Ga to Br and In to I, are correlated in these valence bases with no counterpoise correction, which overbinds their saddles and complexes (by up to 26 kJ/mol, or 39%, in a few tests in MP2).", "thermal_terms": "Ideal gases at 1 bar, of rigid rotors with unscaled harmonic vibrations, each in one conformer. The entropy of modes under about 100 cm⁻¹ is damped by Grimme's formula. All the methods share these terms.", "rates": "Transition-state theory from the free reactants over each saddle, with Eckart's tunnelling. That is in series with their meeting, as hard spheres 5 Å across, and with the products' parting, by detailed balance with such a meeting (or for a single product, with its falling apart at kT/h). They're forward rates, in the limit of high pressure, with any complex in a steady state. An error of 10 kJ/mol changes one eightfold at 300 °C. The shared entropies' error can be tenfold too, and isn't in the spread."}, "known_errors": ["Against measurements on small molecules, ωB97M-V missed three of our five marks. Its reaction enthalpies are off by 7 kJ/mol on average (8%) in 27 cases with no transition metal, which passed, and by 20 (24%) in 14 with one, which missed. Its 16 rates of abstraction are off threefold on average, which passed. Its 12 other rates are off twentyfold, and their changes between like cases by 106%, which missed. The worst are its only two of transition metals: Ti(NMe2)4 with NH3 is ten million times too slow, for no known reason, and Fe(CO)4 with H2, which changes spin, 20,000 times too fast. Its 20 activation energies are off by 7 kJ/mol (42%), which missed. In that order CCSD(T), which lacks that Ti case, is off by 6%, 16%, elevenfold, eightfold and 21%. Four more cases have no calculated rate. Nearly all the rates are of silanes and germanes, and none is of Mo, W, Ru, Rh or Ir, nor of an exchange between centres, a silylation, an addition to an oxo or a transfer of O.", "In 47 random cases with a rate, most of them small, a separate search from other random starts gave one over ten times higher in 1 (2%), by 300,000 times, and over ten times lower in 2.", "DFT refines only the potential's lowest saddle for a stage, unless that fails. "], "molecules": {"TiBr4": {"spin": "singlet", "reacting_bonds": ["Ti–Br 2.30 Å, order 1.24"], "dipole_D": 0.0, "symmetry_number": 12}, "SiHCl": {"spin": "singlet", "dipole_D": 1.05, "symmetry_number": 1}, "Ti(SiHBrCl)Br3": {"spin": "singlet", "reacting_bonds": ["Ti–Si 2.49 Å, order 0.92", "Si–Br 2.20 Å, order 1.16"], "dipole_D": 1.45, "symmetry_number": 1}}, "the_parted_bond_in_the_product": "Ti–Br 3.80 Å, order 0.06", "reaction_enthalpy_at_298_K_kJ_mol": {"ωB97M-V": -127.1, "PW6B95-D3(BJ)": -126.1, "PBE0-D3(BJ)": -137.5, "r²SCAN-D4": -124.8, "CCSD(T)": -117.3, "range": "20.2 kJ/mol, 16% of their mean size", "signs": "agree"}, "of_which_zero_point_kJ_mol": 9.6, "reaction_entropy_at_298_K_J_mol_K": -149.7, "ωB97M-V_reaction_free_energy_at_1_bar_kJ_mol": {"100 °C": -70.2, "200 °C": -53.8, "300 °C": -37.3, "400 °C": -20.8}, "paths": [{"whole_spin": "singlet", "tries": 88, "path": "The lowest found. A lower one may exist.", "stages": [{"no_barrier": "On the potential the free reactants can fall together into the product with no barrier. ωB97X-D3(BJ) single points at 23 places on that approach, from +1 to -168 kJ/mol over those molecules in their lowest spins, show none over 4 kJ/mol, though one between two of them wouldn't show, and that functional and basis tend to bind more than ωB97M-V does."}], "lowest_complexes_found": [{"what": "the reactants' complex", "enthalpy_over_the_free_reactants_at_298_K_kJ_mol": {"ωB97M-V": -57.6, "PW6B95-D3(BJ)": -73.8, "PBE0-D3(BJ)": -78.5, "r²SCAN-D4": -72.3, "range": "20.9 kJ/mol, 30% of their mean size", "signs": "agree"}, "entropy_at_298_K_J_mol_K": -153.0, "parting": ["Ti–Br 2.47 Å, order 0.77"], "forming": ["Ti–Si 3.12 Å, order 0.27", "Si–Br 2.46 Å, order 0.65"], "other_bonds_between_the_two": ["Ti–H 1.90 Å, order 0.36"], "charge_on_the_first_reactants_atoms_e": 0.06}]}], "rates": {"no_saddle": "The methods enter only by the reaction's free energy, so their agreement says nothing of the rate's error.", "°C": [100, 200, 300, 400], "log10_rate_constant_cm3_per_molecule_and_s": {"hard spheres": [-9.5, -9.5, -9.4, -9.4]}, "ωB97M-V_log10_chance_per_collision": [0.0, 0.0, 0.0, 0.0], "ωB97M-V_limited_at_300_°C_by": "the reactants' meeting, so this is only a ceiling, and the need to line up can make the real rate far lower"}, "doubts": ["A single product has to lose its energy in collisions, so at a reactor's low pressure the rate can be far lower, or the product may fall apart in another way."], "run_times": ["search over shapes, conformers and spins, with the learned potential OrbMol-v2, 3 runs (3 to 8 atoms): 14 to 25 s each on 4 vCPUs (AMD EPYC, Intel Xeon).", "ωB97X-D3(BJ) relaxations and vibrations, and single points in four functionals, in PySCF (5 atoms): 581 s on 8 vCPUs (AMD EPYC).", "ωB97X-D3(BJ) relaxations and vibrations, and single points in four functionals, in PySCF (3 atoms): 33 s on 4 vCPUs (AMD EPYC).", "ωB97X-D3(BJ) relaxations and vibrations, and single points in four functionals, in PySCF (8 atoms): 787 s on 16 vCPUs (Intel Xeon).", "search for a reaction's path, with the learned potential OrbMol-v2 (8 atoms): 135 s on 16 vCPUs (AMD EPYC).", "ωB97X-D3(BJ) single points along a path, in PySCF (8 atoms): 592 s on 16 vCPUs (AMD EPYC).", "ωB97X-D3(BJ) relaxation of a complex, its vibrations, and single points in four functionals, in PySCF (8 atoms): 880 s on 16 vCPUs (AMD EPYC).", "CCSD(T) in a triple-zeta basis, and MP2 in that and a quadruple-zeta one, in PySCF (5 atoms): 996 s on 16 vCPUs (AMD EPYC).", "CCSD(T) in a triple-zeta basis, and MP2 in that and a quadruple-zeta one, in PySCF (3 atoms): 40 s on 4 vCPUs (AMD EPYC).", "CCSD(T) in a triple-zeta basis, and MP2 in that and a quadruple-zeta one, in PySCF (8 atoms): 3,916 s on 32 vCPUs (AMD EPYC)."]}